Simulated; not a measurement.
{"series": "Core-level shifts of the host's atoms around a guest on a site of Al next to N on a site of O in α-Al₂O₃", "what_changes": "the guest and the charge, and with them at times the shape or the kind of site", "about": "These values are gathered from the members' own records, and the series may have further members that aren't given here. A pair of members is compared in the methods that have both. The methods disagree on it if two put it in opposite orders, each by more than any stated margin, and it's otherwise too close to tell if one is within that margin. Signs are counted likewise. A percentage is null where the mean size is within the margin. Agreement between methods doesn't show that they're right.", "quantities": [{"quantity": "the Al 2p shift of the defect's own Al, or else of the one whose bonds it changes most, or if our count of bonds finds none, of the one within 5.5 Å that has the largest initial-state shift, against its own site in the perfect crystal (or, if it's on none, the mean of the sites), in eV", "methods_and_checks": ["Each is a ΔSCF shift in VASP, with a whole core hole, on r²SCAN's structure in a cell of 190 sites, and is positive for a higher binding energy. A small v is a vacancy. This method missed its lab check: r²SCAN's shifts of hosts' atoms were a mean 56% off those measured for the same bonds at surfaces, at interfaces and in films, mostly too large at charged defects and too small at neutral ones, and its shifts of guests were 89% off. That of Si–H in silicon had the wrong sign, and no metal's line was checked. In our tests on a few gas molecules, the frozen core of this PAW file for Al put two Al 2p shifts a mean 0.15 eV (12%) off all-electron ΔSCF's in PySCF."], "members": [{"member": "C_Al–N_O(-2)", "note": "The Al is on or near a site of its own, 2.1 Å from the nearest part of the defect, and has 5 O at 1.77 to 2.06 Å and 1 N at 2.10 Å.", "r²SCAN": -0.66, "HSE06": -0.64, "PBEsol": -0.65}, {"member": "Ca_Al–N_O(0)", "note": "The Al is on or near a site of its own, 1.9 Å from the nearest part of the defect, and has 5 O at 1.77 to 2.16 Å and 1 N at 1.90 Å. Another Al's initial-state shift in r²SCAN is the other way, +0.66 eV against this one's -0.17.", "r²SCAN": -0.21, "HSE06": -0.17, "PBEsol": -0.2}, {"member": "Ga_Al–N_O(-1)", "note": "The Al is on or near a site of its own, 1.8 Å from the nearest part of the defect, and has 1 N at 1.82 Å and 5 O at 1.87 to 2.02 Å.", "r²SCAN": -1.12, "HSE06": -1.11, "PBEsol": -1.07}, {"member": "Ge_Al–N_O(0)", "note": "The Al is on or near a site of its own, 1.9 Å from the nearest part of the defect, and has 1 N at 1.85 Å and 5 O at 1.87 to 2.00 Å.", "r²SCAN": -0.59, "HSE06": -0.59, "PBEsol": -0.56}, {"member": "Hf_Al–N_O(0)", "note": "The Al is on or near a site of its own, 1.8 Å from the nearest part of the defect, and has 1 N at 1.84 Å and 5 O at 1.87 to 2.01 Å.", "r²SCAN": -0.62, "HSE06": -0.62, "PBEsol": -0.58}], "agreement": {"margin": 0.1, "all methods": {"on_each_member's_sign": {"agree": 5, "disagree": 0}, "on_each_pair's_order": {"agree": 7, "disagree": 0, "too_close_to_tell": 3}}, "HSE06 against r²SCAN": {"on_each_member's_sign": {"agree": 5, "disagree": 0}, "on_each_pair's_order": {"agree": 7, "disagree": 0, "too_close_to_tell": 3}, "mean_difference": 0.014, "mean_absolute_difference_as_percent_of_the_mean_size": 2.2, "mean_absolute_difference_in_changes_between_members_as_percent_of_their_mean_size": 5.3}, "PBEsol against r²SCAN": {"on_each_member's_sign": {"agree": 5, "disagree": 0}, "on_each_pair's_order": {"agree": 7, "disagree": 0, "too_close_to_tell": 3}, "mean_difference": 0.028, "mean_absolute_difference_as_percent_of_the_mean_size": 4.4, "mean_absolute_difference_in_changes_between_members_as_percent_of_their_mean_size": 5.8}}}, {"quantity": "the O 1s shift of any O that is bonded to H, or else of the defect's own O, or else of the one whose bonds it changes most, or if our count of bonds finds none, of the one within 5.5 Å that has the largest initial-state shift, against its own site in the perfect crystal (or, if it's on none, the mean of the sites), in eV", "methods_and_checks": ["Each is a ΔSCF shift in VASP, with a whole core hole, on r²SCAN's structure in a cell of 190 sites, and is positive for a higher binding energy. A small v is a vacancy. This method missed its lab check: r²SCAN's shifts of hosts' atoms were a mean 56% off those measured for the same bonds at surfaces, at interfaces and in films, mostly too large at charged defects and too small at neutral ones, and its shifts of guests were 89% off. That of Si–H in silicon had the wrong sign, and no metal's line was checked."], "members": [{"member": "C_Al–N_O(0)", "note": "The O is on or near a site of its own, 1.4 Å from the nearest part of the defect, and has 1 C at 1.36 Å and 2 Al at 1.97 to 2.21 Å. Another O's initial-state shift in r²SCAN is the other way, -1.35 eV against this one's +1.97.", "r²SCAN": 1.71, "HSE06": 1.73, "PBEsol": 1.63}, {"member": "Ga_Al–N_O(+3)", "note": "The O is on or near a site of its own, 1.5 Å from the nearest part of the defect, and has 1 N at 1.49 Å and 3 Al at 1.86 to 2.18 Å.", "r²SCAN": 3.69, "HSE06": 3.8, "PBEsol": 3.58}, {"member": "Mg_Al–N_O(+2)", "note": "The O is on or near a site of its own, 1.5 Å from the nearest part of the defect, and has 1 N at 1.50 Å, 2 Al at 1.91 to 2.01 Å and 1 Mg at 2.07 Å.", "r²SCAN": 3.0, "HSE06": 3.07, "PBEsol": 2.93}], "agreement": {"margin": 0.1, "all methods": {"on_each_member's_sign": {"agree": 3, "disagree": 0}, "on_each_pair's_order": {"agree": 3, "disagree": 0}}, "HSE06 against r²SCAN": {"on_each_member's_sign": {"agree": 3, "disagree": 0}, "on_each_pair's_order": {"agree": 3, "disagree": 0}, "mean_difference": 0.0667, "mean_absolute_difference_as_percent_of_the_mean_size": 2.4, "mean_absolute_difference_in_changes_between_members_as_percent_of_their_mean_size": 4.5}, "PBEsol against r²SCAN": {"on_each_member's_sign": {"agree": 3, "disagree": 0}, "on_each_pair's_order": {"agree": 3, "disagree": 0}, "mean_difference": -0.0867, "mean_absolute_difference_as_percent_of_the_mean_size": 3.1, "mean_absolute_difference_in_changes_between_members_as_percent_of_their_mean_size": 2.0}}}]}